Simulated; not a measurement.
{"property": "nucleation of a metal on a surface: a small cluster, flat against heaped", "metal": "Al", "atoms": 2, "substrate": "TiN(111), with a full layer of F in the places of the next N", "series": ["Al clusters on TiN(111), with a full layer of F in the places of the next N, by the number of atoms", "Clusters of 2 atoms on TiN(111), with a full layer of F in the places of the next N, by the metal", "Clusters of 2 Al atoms, by the substrate"], "slab": "The slab was cut from the bulk crystal, with 7 atomic layers, of which 4 are Ti. The lowest 3 are held at the bulk's places. A held layer of O covers its back. Its cell has 108 atoms. The full, ordered layer is an idealised ending.", "method": "Plane-wave PAW DFT, with a dipole correction, a 3×3 k-mesh and 0.15 eV of Gaussian smearing, from which the energies are extrapolated to none. r²SCAN+rVV10 (cutoff 570 eV) chose the structures. RPBE (510 eV) and PBEsol (510 eV) relaxed those again wherever they give a value, with no wider search. All are on r²SCAN+rVV10's lattice. In the DFT code each final energy had a search for lower electronic states with collinear spins, which doesn't try every magnetic order. There is no spin–orbit, zero-point or thermal term, and no vibrations were calculated. The free atom is in each method's lowest state, which needn't be the real atom's.", "search": "The learned potentials PET-MAD-S v1.6.0 and PET-OMat-S v1.0.0 (with D3) and a third one relaxed 406 random, grown and altered starts, some of them as deep as the lone adatom, and any that split or came within 4.3 Å of its periodic image was dropped. r²SCAN+rVV10 at 450 eV on a 2×2 k-mesh shifted off Γ began to relax 24 of their low structures, and went on with 11, of which 5 had the full settings. A potential also chose some of the relaxations' steps, but every structure here ends on DFT's own forces (at most 0.06 eV/Å, or 0.08 in the other relaxed methods).", "definitions": "A cluster is heaped if an atom sits on top of others, or stands over 1.2 Å above one and clearly further from the slab, so an upright one counts. Any other is called flat, and can be tilted, puckered or even three-dimensional. Either may be a saddle. One under which a bond of the slab has parted counts apart, as reacted. Reactions, alloying and defects weren't searched for. But for their difference, the energies are of the lower of flat and heaped, and a positive binding is a gain.", "known_errors": "This method missed our own marks against measurements. In r²SCAN+rVV10, dimers' binding on metals had a median error of 47% (0.09 eV; always guessing the measured median gives 34%), too strong in 6 of 14, with the right sign in 10 of 11 changes over 0.1 eV. Lone atoms' binding, nearly all on metals, had a median error of 26% (0.53 eV; always guessing the measured median gives 15%), too strong in 21 of 26, with the right sign in 48 of 62 changes over 0.1 eV. Whether the flat cluster of six is the lower gave the observed wetting in 50 of 59 pairs, and wrongly said 'wets' in 9 and 'does not wet' in 0, while guessing that metals alone are wetted gets 50. No nitride, silica or passivated face was among these. A search of twice the effort from another seed, on 25 random pairs of this sort, ended over 0.1 eV lower for 8 of 129 structures and as much higher for 1 (by at most 1.2 eV, or 11% of that one's binding against free atoms). It found 6 forms that the first hadn't, and missed 3. With a denser mesh (and a metal one layer thicker) or a wider sheet, the binding per atom of 12 clusters of four against free atoms moved by at most 0.09 eV (2%). Heaped less flat moved by at most 0.11 eV (10% of its mean size), but for one case whose new search missed the lowest heap, by 2.0 eV.", "doubts": ["Some of these results are doubtful; see the notes after them."], "energies_eV": {"binding per atom, against lone adatoms": {"r²SCAN+rVV10": 0.09, "RPBE": -0.06, "PBEsol": -0.04}, "binding of the last atom, against a lone adatom": {"r²SCAN+rVV10": 0.18, "RPBE": -0.11, "PBEsol": -0.08}, "energy per atom over the bulk metal": {"r²SCAN+rVV10": 2.57, "RPBE": 2.21, "PBEsol": 2.6}, "binding per atom, against free atoms": {"r²SCAN+rVV10": 1.17, "RPBE": 0.95, "PBEsol": 1.21}}, "agreement_on_the_sign": {"binding per atom, against lone adatoms": "the methods disagree"}, "forms_not_found": {"heaped": "Of the heaped structures that r²SCAN+rVV10 followed, 2 became flat and 3 reacted with the surface."}, "reacted_over_the_lowest_intact_in_r²SCAN+rVV10_eV": -2.19, "structures_in_r²SCAN+rVV10": {"surface_cell_ang": [[10.35, 0.0], [-5.17, 8.96]], "flat": {"shape": "a line", "raised_atoms": 0, "distances_between_neighbours_ang": [2.99], "each_atom's_nearest_in_the_slab_ang": ["F 1.98", "F 1.97"], "heights_over_the_clean_slab's_highest_atom_but_H_ang": [2.1, 2.2], "largest_move_of_a_slab_atom_but_H_ang": 0.24, "bader_charge_e": 1.08, "atoms'_Hirshfeld_moments_muB": [-0.4, -0.4], "moment_of_the_cell_muB": -1.0, "work_function_eV": 3.6, "binding_within_the_cluster_lifted_off_and_frozen_eV": 1.54, "binding_of_that_frozen_cluster_to_the_slab_eV": 0.8, "distance_to_its_periodic_image_ang": 7.8, "atoms_from_its_middle_ang": ["Al 0.08 1.49 -0.05", "Al -0.08 -1.49 0.05"], "nearest_slab_atoms_ang": ["F -0.05 -1.53 -1.92", "F -0.03 1.44 -2.03"]}, "reacted": {"shape": "a line", "distances_between_neighbours_ang": [2.63], "each_atom's_nearest_in_the_slab_ang": ["F 1.65, F 1.71", "Ti 2.65, Ti 2.75, Ti 2.78"], "heights_over_the_clean_slab's_highest_atom_but_H_ang": [1.21, 0.96], "slab_bonds_parted": {"F–Ti": 5}, "largest_move_of_a_slab_atom_but_H_ang": 4.43, "atoms'_Hirshfeld_moments_muB": [0.0, 0.4], "moment_of_the_cell_muB": 0.5, "work_function_eV": 4.93, "distance_to_its_periodic_image_ang": 8.1, "atoms_from_its_middle_ang": ["Al -1.18 -0.56 0.12", "Al 1.18 0.56 -0.12"], "nearest_slab_atoms_ang": ["F -2.35 -0.26 1.25", "F -0.68 -2.20 0.11", "Ti -0.39 0.53 -2.25", "Ti 2.15 1.99 -2.26", "Ti 2.16 -0.89 -2.28", "Ti -0.41 -2.28 -2.08", "Ti -2.95 -0.91 -2.33", "F -1.38 2.22 -1.11", "F -3.90 0.59 -1.12", "F 1.33 3.63 -1.10", "F 1.50 -2.53 -1.12", "F 3.98 2.10 -1.13", "F 3.99 -0.99 -1.11"]}}, "lone_adatom": {"binding_against_the_free_atom_eV": {"r²SCAN+rVV10": 1.08, "RPBE": 1.0, "PBEsol": 1.25}, "in_r²SCAN+rVV10": {"each_atom's_nearest_in_the_slab_ang": ["F 1.86, F 2.04"], "heights_over_the_clean_slab's_highest_atom_but_H_ang": [1.84], "largest_move_of_a_slab_atom_but_H_ang": 0.83, "bader_charge_e": 1.02, "atoms'_Hirshfeld_moments_muB": [0.0], "moment_of_the_cell_muB": 0.0, "work_function_eV": 3.88}}, "free_atom's_unpaired_electrons": {"r²SCAN+rVV10": 1.0, "RPBE": 1.0, "PBEsol": 1.0}, "bulk_metal_cohesive_energy_eV": {"r²SCAN+rVV10": 3.74, "RPBE": 3.16, "PBEsol": 3.81}, "clean_slab_in_r²SCAN+rVV10": {"work_function_eV": 4.28}, "notes_on_the_results": {"doubts": ["The lone adatom is only metastable. A separate search found one that stretches or opens a bond of the surface, and is more strongly bound by 0.35 eV in r²SCAN+rVV10 (25% of its binding).", "With 2 Al a reacted structure lies lower in r²SCAN+rVV10, so the intact ones that the energies use are only metastable."]}, "run_times": ["relaxations with a learned potential, and not DFT, 6 runs (109 to 110 atoms): 1 to 17 s each on one shared H100.", "search for a cluster's structures on the learned potential PET-MAD-S v1.6.0, 2 runs (109 to 110 atoms): 345 to 651 s each on 8 vCPUs (AMD EPYC).", "search for a cluster's structures on the learned potential PET-OMat-S v1.0.0, 2 runs (109 to 110 atoms): 234 to 627 s each on 8 vCPUs (AMD EPYC).", "r²SCAN+rVV10 points of a first look at a cluster, in the DFT code, 8 runs (109 to 110 atoms): 100 to 235 s each on 8 vCPUs (AMD EPYC, AMD EPYC 9755, Intel Xeon).", "r²SCAN+rVV10 points of a first look at a cluster (first steps chosen on PET-MAD-S v1.6.0, corrected to them), in the DFT code, 8 runs (109 to 110 atoms): 71 to 185 s each on 8 vCPUs (AMD EPYC, AMD EPYC 9755, Intel Xeon).", "r²SCAN+rVV10 points of a first look at a cluster (first steps chosen on PET-OMat-S v1.0.0, corrected to them), in the DFT code, 15 runs (109 to 110 atoms): 90 to 405 s each on 8 vCPUs (AMD EPYC, AMD EPYC 9755, Intel Xeon).", "r²SCAN+rVV10 points that relax a cluster (first steps chosen on PET-OMat-S v1.0.0, corrected to them), in the DFT code, 6 runs (109 to 110 atoms): 115 to 937 s each on 8 vCPUs (AMD EPYC, Intel Xeon).", "r²SCAN+rVV10 points that relax a cluster (first steps chosen on PET-MAD-S v1.6.0, corrected to them), in the DFT code, 7 runs (109 to 110 atoms): 63 to 554 s each on 8 vCPUs (AMD EPYC, Intel Xeon).", "r²SCAN+rVV10 points that relax a cluster, with the search for lower states (first steps chosen on PET-MAD-S v1.6.0, corrected to them), in the DFT code, 4 runs (109 to 110 atoms): 863 to 2,120 s each on 32 vCPUs (AMD EPYC 9755, Intel Xeon).", "r²SCAN+rVV10 points that relax a cluster, with the search for lower states (first steps chosen on PET-OMat-S v1.0.0, corrected to them), in the DFT code, 3 runs (109 to 110 atoms): 677 to 1,854 s each on 32 vCPUs (AMD EPYC, AMD EPYC 9755).", "r²SCAN+rVV10 points that relax a cluster, with the search for lower states, in the DFT code, 3 runs (110 atoms): 796 to 1,498 s each on 32 vCPUs (AMD EPYC).", "search for a cluster's structures at the lone adatom's depth, on the learned potential PET-MAD-S v1.6.0 (110 atoms): 130 s on 16 vCPUs (AMD EPYC).", "search for a cluster's structures at the lone adatom's depth, on the learned potential PET-OMat-S v1.0.0 (110 atoms): 69 s on 16 vCPUs (AMD EPYC).", "RPBE points that relax a cluster, with the search for lower states, in the DFT code (110 atoms): 480 s on 32 vCPUs (AMD EPYC).", "PBEsol points that relax a cluster, with the search for lower states, in the DFT code (110 atoms): 430 s on 32 vCPUs (AMD EPYC).", "r²SCAN+rVV10 single points of a cluster lifted off its slab, with the search for lower states, in the DFT code (2 atoms): 303 s on 8 vCPUs (Intel Xeon).", "r²SCAN+rVV10 relaxation of a clean slab (108 atoms): 663 s on 16 vCPUs (AMD EPYC).", "test of whether clusters break a slab's bonds, on the learned potential PET-MAD-S v1.6.0 (112 atoms): 295 s on 4 vCPUs (AMD EPYC).", "test of whether clusters break a slab's bonds, on the learned potential PET-OMat-S v1.0.0 (112 atoms): 216 s on 4 vCPUs (AMD EPYC).", "drawing of a cluster's random starts, 14 runs (109 to 114 atoms): 2 to 8 s each on 4 vCPUs (AMD EPYC, Intel Xeon).", "RPBE relaxation of a clean slab, 2 runs (108 atoms): 31 to 391 s each on 16 vCPUs (AMD EPYC).", "RPBE points that relax a cluster, with the search for lower states (first steps chosen on PET-OMat-S v1.0.0, corrected to them), in the DFT code, 2 runs (109 atoms): 396 to 625 s each on 32 vCPUs (AMD EPYC, AMD EPYC 9755).", "PBEsol relaxation of a clean slab, 2 runs (108 atoms): 29 to 458 s each on 16 vCPUs (AMD EPYC).", "PBEsol points that relax a cluster, with the search for lower states (first steps chosen on PET-OMat-S v1.0.0, corrected to them), in the DFT code, 2 runs (109 atoms): 473 to 645 s each on 32 vCPUs (AMD EPYC 9755, Intel Xeon).", "r²SCAN+rVV10 points of a first look at a cluster, in the DFT code, 2 runs (109 atoms): 196 to 404 s each on 16 vCPUs (Intel Xeon).", "r²SCAN+rVV10 points of a first look at a cluster (first steps chosen on PET-MAD-S v1.6.0, corrected to them), in the DFT code, 2 runs (109 atoms): 193 to 326 s each on 16 vCPUs (Intel Xeon).", "r²SCAN+rVV10 points of a first look at a cluster (first steps chosen on PET-OMat-S v1.0.0, corrected to them), in the DFT code, 3 runs (109 atoms): 211 to 347 s each on 16 vCPUs (Intel Xeon).", "r²SCAN+rVV10 single point of a clean slab, with the search for lower states, in the DFT code (108 atoms): 564 s on 16 vCPUs (AMD EPYC).", "r²SCAN+rVV10 states of a free atom in the DFT code (1 atoms): 332 s on 8 vCPUs (AMD EPYC).", "r²SCAN+rVV10 relaxation of a bulk metal in the DFT code (1 atoms): 8 s on 8 vCPUs (AMD EPYC).", "RPBE single point of a clean slab, with the search for lower states, in the DFT code (108 atoms): 277 s on 16 vCPUs (AMD EPYC).", "RPBE states of a free atom in the DFT code (1 atoms): 42 s on 8 vCPUs (AMD EPYC).", "RPBE relaxation of a bulk metal in the DFT code (1 atoms): 9 s on 8 vCPUs (AMD EPYC).", "PBEsol single point of a clean slab, with the search for lower states, in the DFT code (108 atoms): 286 s on 16 vCPUs (AMD EPYC).", "PBEsol states of a free atom in the DFT code (1 atoms): 78 s on 8 vCPUs (AMD EPYC).", "PBEsol relaxation of a bulk metal in the DFT code (1 atoms): 6 s on 8 vCPUs (AMD EPYC)."]}